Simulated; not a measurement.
{"formula": "Rb2BePo2", "space_group": "Ibam", "property": "band gap", "method": {"name": "HSE06, without phonons or spin–orbit coupling, but for the values that name the coupling", "program": "dft", "known_error": "We have no test against measurement on compounds of Po or At, and in our tests on 56 of Tl, Pb or Bi, HSE06 without spin–orbit coupling missed the measured gap by 0.5 eV on average, and was usually too wide."}, "notes": ["The change that spin–orbit coupling makes to the gap is from HSE06 made self-consistent with it.", "In our tests on 16 gaps under 4 eV, HSE06 with the coupling was 0.2 eV narrower than measured on average, and it can be 1 eV narrower in an ionic crystal.", "Coordinates of k are in the reciprocal axes of the conventional cell.", "The remaining notes are on the crystal's structure and ground state.", "Nearly all the compounds of Po from which the hull is built are copies of like elements' compounds, so a missing competing phase is likelier than usual."], "structure": {"cell": {"a": 7.546, "b": 14.586, "c": 6.908}, "sites": [["Rb", "8j", 0.1759, 0.3578, 0], ["Be", "4a", 0, 0, 0.25], ["Po", "8j", 0.1745, 0.0993, 0]], "relaxed_in": "r²SCAN+rVV10", "starting_structure": "a guess, made by putting other elements into another crystal's structure, with its cell estimated from like compounds, by learned potentials and a fit to DFT's volumes"}, "values": {"band_gap_eV": 2.3, "gap_type": "indirect", "valence_top_at": "zone-boundary point k = (0, 1, 0)", "conduction_bottom_at": "Γ", "least_direct_gap_eV": 2.39, "least_direct_gap_at": "Γ", "band_gap_with_spin_orbit_eV": 1.67, "gap_type_with_spin_orbit": "indirect, but nearly direct", "least_direct_gap_with_spin_orbit_eV": 1.69}, "ground_state": {"method": "r²SCAN+rVV10", "program": "dft", "energy_above_hull_meV_per_atom": 0, "band_gap_eV": 2.02, "band_gap_with_spin_orbit_eV": 1.48, "magnetic_order": "none"}, "run_times": {"this_property": ["HSE06 single point with band energies, 2 runs (10 atoms): 22 s (32 k-points, bands at 6 k-points) and 25 s (16 k-points, bands at 1 k-point) on 16 vCPUs.", "HSE06+SOC single point with band energies (10 atoms, 16 k-points, bands at 1 k-point): 3.2 min on 32 vCPUs (Intel Xeon).", "Together these used 1.9 vCPU-hours."]}}